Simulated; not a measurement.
{"material": "Fm-3m LaSe(100) on F-43m SiGe(110)", "family": "metals on semiconductors and insulators", "design": {"substrate": "SiGe", "film": "LaSe", "fit": 1}, "method": "One abrupt interface between two stoichiometric slabs in vacuum, at 0 K, with the film strained to the substrate. Indices are on the axes of each space group's standard setting. Each crystal was relaxed beforehand in r²SCAN+rVV10 in VASP. The learned potential PET-MAD ranked its faces and endings, and with D3 chose the arrangement, and but for magnetic metals and some other magnets set the film's thinning and inner displacements and each slab's far face, which DFT holds as they are. r²SCAN+rVV10 in our DFT code (PAW, 480 eV, dipole correction) relaxed up to 6 Å on each side of the interface, and the same atoms of each slab alone, for up to three pairs of endings. The values are those of the pair with the highest work of separation less the cost of its two cuts, which is the potential's less what the bare slabs gain in DFT. Band edges are those of the unstrained bulk crystals in HSE06, plus any spin–orbit shift from r²SCAN in VASP, lined up by the atoms' potentials in each slab's middle, and followed to the interface along any field there.", "check_against_measurements": {"summary": "The barriers were compared with published measurements on 249 pairs, whatever face was measured and with a pair's two barriers related by its measured gap, and were 0.45 eV off for electrons and 0.53 for holes (root mean square), with the largest misses on wide gaps. Their differences between two substrates under one metal beat predicting none, though for electrons only narrowly without the gaps of over 5 eV, but those between two metals on one substrate didn't: they were 0.44 eV off against 0.38, though 70% of those measured at 0.2 eV or more had the right sign. The works were compared with those of 62 pairs, mostly from liquid drops on ceramics or glass and then raised by 28% (the median by which the solid metals' calculated surface energies exceed their liquids' measured surface tensions), and were 0.76 J/m² too high on average, most of all on nitrides, SiC and diamond, and their differences were worse than predicting none (1.04 against 0.54 J/m²). The dipole is unchecked. Where two metals' barriers were calculated to differ by 0.65 eV or more, the measured difference was typically a third of that, so a ranking of metals is the calculation's, and may not hold in real contacts. The 25 electron barriers that were calculated at 0.6 eV or less, with 1.5 eV or more for holes, were 0.5 eV too low on average. About a fifth of the library was added after this comparison: most of its magnets, ordered alloys and semimetals, every crystal of over 24 atoms, and those with Pr, Nd or a noble gas. Eleven electron barriers with those metals, seven of them Cr's, were then 0.77 eV off, or 0.43 without Cr on BN, which was 2.2 eV too low. Three more were stopped unfinished.", "properties": {"electron barrier": {"bar": "missed, with an error in a change of substrate of 0.63 eV, against a bar of 0.40 and 1.31 for predicting no change", "least_change_taken_as_resolved": "0.65 eV"}, "hole barrier": {"bar": "missed, with an error in a change of substrate of 0.80 eV, against a bar of 0.40 and 1.71 for predicting no change", "least_change_taken_as_resolved": "0.8 eV"}}, "failed": {"a barrier's change between two metals on one substrate": "an error of 0.44 eV, against a bar of 0.40 and 0.38 for predicting no change", "work of separation": "an error in a change of 1.04 J/m², against a bar of 0.45 and 0.54 for predicting no change"}}, "known_limit": "Against measurements of liquid metals on crystals with a gap, this method's works of separation did worse than predicting no change. They are those of ideal, clean faces, and can be many times the measured ones, above all on diamond, SiC and nitrides. Our DFT code often warns that a k-mesh, which is shifted off Γ, lacks the crystal's symmetry. For 107 bulk crystals with that warning, the HSE06 gaps were within 0.1 eV of VASP's. Its effect on the slabs is untested.", "warnings": ["Nothing tests how far the two crystals would react in time, or whether this interface could be grown. Other faces, endings or oxygen contents can give very different values."], "caution": "Some of these results are doubtful; see the notes after them.", "substrate": {"formula": "SiGe", "space_group": "F-43m", "lattice_lengths_A": [5.53, 5.53, 5.53], "face": "(110)", "cells_in_the_ending": 1, "outer_planes_before_relaxing": "SiGe, SiGe at 2.0 Å", "on_the_relaxed_bare_face": "each element's outermost atom lies at a depth of 0.0 Å for Ge and 0.8 Å for Si", "hse06_gap_eV": 1.01, "r2scan_rvv10_gap_without_spin_orbit_coupling_eV": 0.72, "spin_orbit_coupling_included": true, "bare_ionisation_energy_eV": 5.17, "bare_electron_affinity_eV": 4.16}, "film": {"formula": "LaSe", "space_group": "Fm-3m", "lattice_lengths_A": [6.083, 6.083, 6.083], "face": "(100)", "cells_in_the_ending": 1, "outer_planes_before_relaxing": "LaSe, LaSe at 3.0 Å", "on_the_relaxed_bare_face": "each element's outermost atom lies at a depth of 0.0 Å for Se and 0.3 Å for La", "note": "The lattice lengths are the unstrained crystal's, and the bare levels the strained film's.", "bare_work_function_eV": 2.37}, "fit": "6 cells of LaSe(100) on 5 of SiGe(110), with [01-3] along [1-11], in 108.1 Å² and 178 atoms; the film is strained by +1.6% and −4.2% in the plane and +0.6% along its normal", "values": {"electron_barrier_eV": 1.01, "hole_barrier_eV": -0.0, "work_of_separation_J_per_m2": 1.6, "shortest_distance_across_A": 2.86, "interface_dipole_eV": -2.81}, "standard_errors": {"electron_barrier_eV": 0.2, "hole_barrier_eV": 0.2, "interface_dipole_eV": 0.2}, "definitions": {"electron_barrier_eV": "The substrate's conduction edge less the Fermi level.", "hole_barrier_eV": "The Fermi level less the substrate's valence edge.", "work_of_separation_J_per_m2": "The energy to part the interface into two relaxed slabs, with the film still strained.", "shortest_distance_across_A": "The shortest distance between an atom of the substrate and one of the film.", "interface_dipole_eV": "How far joining raises the film's levels against the substrate's, from where a common vacuum level puts them.", "standard_errors": "Rough allowances for tied endings, a field in a slab, charge in r²SCAN's bands or a semimetal's gap on the k-mesh. They aren't statistical, and leave out the method's own error."}, "search": ["the learned potential PET-MAD, with D3's dispersion, relaxed 32 placings, and has a work of separation of 1.67 J/m² for this one", "SiGe ends, before relaxing and in one cell of its face, in SiGe, SiGe at 2.0 Å", "LaSe ends, before relaxing and in one cell of its face, in LaSe, LaSe at 3.0 Å", "the far face of SiGe, away from the interface, is capped with hydrogen, which the count of atoms includes"], "other_endings": [], "bonding": "shortest distance across 2.86 Å (La–Ge, the film's atom first); contacts within 1.17 times their covalent radii and 0.7 Å of both atoms' shortest: La–Ge 7.4 per nm² at 2.86–3.56 Å, La–Si 8.3 per nm² at 2.88–3.50 Å", "structure": {"cell_A": [[-7.821, 5.53, 0.0], [-3.911, -11.061, 0.0], [0.0, 0.0, 50.4]], "symbols": "Ge Si Ge Si Ge Si Ge Si Ge Si Ge Si Ge Si Ge Si Ge Si Ge Si Ge Si Ge Si H H Ge Si Ge Si Ge Si Ge Si Ge Si Ge Si Ge Si Ge Si Ge Si Ge Si Ge Si Ge Si H H Ge Si Ge Si Ge Si Ge Si Ge Si Ge Si Ge Si Ge Si Ge Si Ge Si Ge Si Ge Si H H Ge Si Ge Si Ge Si Ge Si Ge Si Ge Si Ge Si Ge Si Ge Si Ge Si Ge Si Ge Si H H Ge Si Ge Si Ge Si Ge Si Ge Si Ge Si Ge Si Ge Si Ge Si Ge Si Ge Si Ge Si H H La Se La Se La Se La Se La Se La Se La Se La Se La Se La Se La Se La Se La Se La Se La Se La Se La Se La Se La Se La Se La Se La Se La Se La Se", "substrate_atoms": 130, "positions_from_the_learned_potential_A": [[-5.86, -2.78, 8.83], [-3.9, -4.13, 8.82], [-7.81, -5.53, 10.75], [-5.86, -1.38, 10.75], [-5.86, -2.76, 12.71], [-7.82, -4.15, 12.7], [-7.82, -5.53, 14.66], [-5.87, -1.38, 14.66], [-5.87, -2.77, 16.62], [-7.82, -4.15, 16.62], [-7.82, -0.0, 18.57], [-5.87, -1.38, 18.57], [-5.87, -2.77, 20.53], [-7.82, -4.15, 20.53], [-7.82, -5.53, 22.48], [-5.87, -1.38, 22.48], [-5.87, -2.77, 24.44], [-7.82, -4.15, 24.44], [-7.81, -5.51, 26.44], [-5.89, -1.41, 26.45], [-5.88, -2.73, 28.48], [-7.81, -4.2, 28.48], [-7.76, -5.64, 30.44], [-5.89, -1.21, 30.4], [-5.86, -1.89, 7.58], [-3.9, -5.01, 7.61], [-5.86, 2.75, 8.83], [-3.9, 1.4, 8.82], [-7.81, 0.0, 10.75], [-9.77, -6.91, 10.75], [-5.86, 2.77, 12.71], [-7.82, 1.38, 12.7], [-7.82, -0.0, 14.66], [-5.87, 4.15, 14.66], [-5.87, 2.77, 16.62], [-7.82, 1.38, 16.62], [-7.82, 5.53, 18.57], [-5.87, 4.15, 18.57], [-5.87, 2.77, 20.53], [-7.82, 1.38, 20.53], [-7.82, -0.0, 22.48], [-5.87, 4.15, 22.48], [-5.87, 2.77, 24.44], [-7.82, 1.38, 24.44], [-7.84, -0.01, 26.4], [-9.78, -6.9, 26.37], [-5.9, 2.73, 28.27], [-7.91, 1.39, 28.35], [-7.99, 0.09, 30.34], [-5.88, 4.03, 30.23], [-5.86, 3.64, 7.58], [-3.9, 0.52, 7.61], [-1.95, -2.78, 8.83], [-7.81, 1.4, 8.82], [-3.9, -5.53, 10.75], [-1.95, -1.38, 10.75], [-1.95, -2.76, 12.71], [-3.91, -4.15, 12.7], [-3.91, -5.53, 14.66], [-1.96, -1.38, 14.66], [-1.96, -2.77, 16.62], [-3.91, -4.15, 16.62], [-3.91, -0.0, 18.57], [-1.96, -1.38, 18.57], [-1.96, -2.77, 20.53], [-3.91, -4.15, 20.53], [-3.91, -5.53, 22.48], [-1.96, -1.38, 22.48], [-1.96, -2.77, 24.44], [-3.91, -4.15, 24.44], [-3.9, -5.51, 26.41], [-1.96, -1.38, 26.39], [-2.02, -2.69, 28.38], [-3.93, -4.14, 28.39], [-3.82, -5.41, 30.4], [-2.06, -1.36, 30.39], [-1.95, -1.89, 7.58], [-7.81, 0.52, 7.61], [-5.86, -8.31, 8.83], [-3.9, -9.66, 8.82], [-3.9, 0.0, 10.75], [-5.86, -6.91, 10.75], [-5.86, -8.29, 12.71], [-3.91, 1.38, 12.7], [-3.91, -0.0, 14.66], [-5.87, -6.91, 14.66], [-5.87, -8.3, 16.62], [-3.91, 1.38, 16.62], [-7.82, -5.53, 18.57], [-5.87, -6.91, 18.57], [-5.87, -8.3, 20.53], [-3.91, 1.38, 20.53], [-3.91, -0.0, 22.48], [-5.87, -6.91, 22.48], [-5.87, -8.3, 24.44], [-3.91, 1.38, 24.44], [-3.92, -0.02, 26.37], [-5.85, -6.9, 26.39], [-5.79, -8.31, 28.32], [-3.89, 1.44, 28.25], [-3.94, 0.27, 30.26], [-5.68, -7.01, 30.34], [-5.86, -7.42, 7.58], [-3.9, -10.54, 7.61], [-9.77, -2.78, 8.83], [-7.81, -4.13, 8.82], [-11.72, -5.53, 10.75], [-9.77, -1.38, 10.75], [-9.77, -2.76, 12.71], [-3.91, -9.68, 12.7], [0.0, 0.0, 14.66], [-9.78, -1.38, 14.66], [-9.78, -2.77, 16.62], [-3.91, -9.68, 16.62], [-3.91, -5.53, 18.57], [-9.78, -1.38, 18.57], [-9.78, -2.77, 20.53], [-3.91, -9.68, 20.53], [0.0, 0.0, 22.48], [-9.78, -1.38, 22.48], [-9.78, -2.77, 24.44], [-3.91, -9.68, 24.44], [-0.01, -0.01, 26.37], [-9.79, -1.41, 26.41], [-9.77, -2.81, 28.37], [-3.88, -9.77, 28.37], [-11.72, -5.53, 30.38], [-9.85, -1.54, 30.39], [-9.77, -1.89, 7.58], [-7.81, -5.01, 7.61], [-6.83, 1.05, 42.5], [-3.89, 0.13, 42.82], [-3.89, 0.13, 39.64], [-6.83, 1.05, 39.59], [-6.83, 1.05, 36.59], [-3.9, 0.11, 36.49], [-3.89, -0.03, 33.12], [-6.78, 1.1, 33.62], [-8.78, -4.48, 42.5], [-5.85, -5.4, 42.82], [-5.85, -5.4, 39.64], [-8.78, -4.48, 39.59], [-8.8, -4.46, 36.59], [-5.87, -5.41, 36.48], [-5.88, -5.43, 32.88], [-8.91, -4.34, 33.64], [-2.92, -6.32, 42.5], [-7.8, -1.71, 42.82], [-7.8, -1.72, 39.64], [-2.92, -6.32, 39.59], [-2.92, -6.32, 36.59], [-7.79, -1.71, 36.49], [-7.78, -1.68, 32.81], [-2.9, -6.28, 33.67], [-4.87, -2.64, 42.5], [-1.94, -3.56, 42.82], [-1.94, -3.56, 39.64], [-4.87, -2.64, 39.59], [-4.87, -2.66, 36.59], [-1.93, -3.56, 36.51], [-1.87, -3.64, 32.61], [-4.78, -2.78, 33.63], [-0.96, -0.79, 42.5], [-5.85, 3.82, 42.82], [-5.85, 3.81, 39.64], [-0.96, -0.79, 39.59], [-0.96, -0.79, 36.6], [-5.85, 3.83, 36.5], [-5.82, 3.92, 33.15], [-0.93, -0.79, 33.65], [-6.83, -8.17, 42.5], [-3.89, -9.09, 42.82], [-3.89, -9.09, 39.64], [-6.83, -8.17, 39.59], [-6.83, -8.18, 36.59], [-3.91, -9.08, 36.5], [-3.94, -8.92, 32.67], [-6.87, -8.23, 33.63]], "relaxed_positions_A": [[-5.86, -2.78, 8.83], [-3.9, -4.13, 8.82], [-7.81, -5.53, 10.75], [-5.86, -1.38, 10.75], [-5.86, -2.76, 12.71], [-7.82, -4.15, 12.7], [-7.82, -5.53, 14.66], [-5.87, -1.38, 14.66], [-5.87, -2.77, 16.62], [-7.82, -4.15, 16.62], [-7.82, 0.0, 18.57], [-5.87, -1.38, 18.57], [-5.87, -2.77, 20.53], [-7.82, -4.15, 20.53], [-7.82, -5.53, 22.48], [-5.87, -1.38, 22.48], [-5.87, -2.77, 24.44], [-7.82, -4.15, 24.44], [-7.79, -5.51, 26.43], [-5.88, -1.4, 26.44], [-5.87, -2.71, 28.49], [-7.79, -4.18, 28.46], [-7.73, -5.6, 30.43], [-5.89, -1.19, 30.41], [-5.86, -1.89, 7.58], [-3.9, -5.01, 7.61], [-5.86, 2.75, 8.83], [-3.9, 1.4, 8.82], [-7.81, 0.0, 10.75], [-9.77, -6.91, 10.75], [-5.86, 2.77, 12.71], [-7.82, 1.38, 12.7], [-7.82, 0.0, 14.66], [-5.87, 4.15, 14.66], [-5.87, 2.77, 16.62], [-7.82, 1.38, 16.62], [-7.82, 5.53, 18.57], [-5.87, 4.15, 18.57], [-5.87, 2.77, 20.53], [-7.82, 1.38, 20.53], [-7.82, 0.0, 22.48], [-5.87, 4.15, 22.48], [-5.87, 2.77, 24.44], [-7.82, 1.38, 24.44], [-7.84, -0.01, 26.4], [-9.77, -6.89, 26.36], [-5.88, 2.71, 28.24], [-7.9, 1.4, 28.34], [-7.98, 0.11, 30.35], [-5.79, 4.02, 30.17], [-5.86, 3.64, 7.58], [-3.9, 0.52, 7.61], [-1.95, -2.78, 8.83], [-7.81, 1.4, 8.82], [-3.9, -5.53, 10.75], [-1.95, -1.38, 10.75], [-1.95, -2.76, 12.71], [-3.91, -4.15, 12.7], [-3.91, -5.53, 14.66], [-1.96, -1.38, 14.66], [-1.96, -2.77, 16.62], [-3.91, -4.15, 16.62], [-3.91, 0.0, 18.57], [-1.96, -1.38, 18.57], [-1.96, -2.77, 20.53], [-3.91, -4.15, 20.53], [-3.91, -5.53, 22.48], [-1.96, -1.38, 22.48], [-1.96, -2.77, 24.44], [-3.91, -4.15, 24.44], [-3.89, -5.5, 26.42], [-1.96, -1.38, 26.38], [-2.0, -2.68, 28.38], [-3.92, -4.11, 28.38], [-3.83, -5.38, 30.4], [-2.05, -1.33, 30.39], [-1.95, -1.89, 7.58], [-7.81, 0.52, 7.61], [-5.86, -8.31, 8.83], [-3.9, -9.66, 8.82], [-3.9, 0.0, 10.75], [-5.86, -6.91, 10.75], [-5.86, -8.29, 12.71], [-3.91, 1.38, 12.7], [-3.91, 0.0, 14.66], [-5.87, -6.91, 14.66], [-5.87, -8.3, 16.62], [-3.91, 1.38, 16.62], [-7.82, -5.53, 18.57], [-5.87, -6.91, 18.57], [-5.87, -8.3, 20.53], [-3.91, 1.38, 20.53], [-3.91, 0.0, 22.48], [-5.87, -6.91, 22.48], [-5.87, -8.3, 24.44], [-3.91, 1.38, 24.44], [-3.91, -0.02, 26.36], [-5.84, -6.9, 26.39], [-5.77, -8.31, 28.33], [-3.87, 1.45, 28.22], [-3.92, 0.27, 30.22], [-5.67, -7.01, 30.35], [-5.86, -7.42, 7.58], [-3.9, -10.54, 7.61], [-9.77, -2.78, 8.83], [-7.81, -4.13, 8.82], [-11.72, -5.53, 10.75], [-9.77, -1.38, 10.75], [-9.77, -2.76, 12.71], [-3.91, -9.68, 12.7], [0.0, 0.0, 14.66], [-9.78, -1.38, 14.66], [-9.78, -2.77, 16.62], [-3.91, -9.68, 16.62], [-3.91, -5.53, 18.57], [-9.78, -1.38, 18.57], [-9.78, -2.77, 20.53], [-3.91, -9.68, 20.53], [0.0, 0.0, 22.48], [-9.78, -1.38, 22.48], [-9.78, -2.77, 24.44], [-3.91, -9.68, 24.44], [0.0, -0.01, 26.38], [-9.79, -1.41, 26.41], [-9.76, -2.82, 28.37], [-3.86, -9.77, 28.37], [-11.65, -5.6, 30.39], [-9.85, -1.52, 30.38], [-9.77, -1.89, 7.58], [-7.81, -5.01, 7.61], [-6.84, 1.05, 42.55], [-3.91, 0.13, 42.87], [-3.91, 0.13, 39.69], [-6.84, 1.05, 39.64], [-6.85, 1.06, 36.59], [-3.91, 0.11, 36.51], [-3.91, -0.06, 33.07], [-6.78, 1.1, 33.63], [-8.8, -4.48, 42.55], [-5.86, -5.4, 42.87], [-5.86, -5.4, 39.69], [-8.8, -4.48, 39.64], [-8.81, -4.46, 36.61], [-5.87, -5.42, 36.5], [-5.88, -5.45, 32.87], [-8.91, -4.33, 33.7], [-2.93, -6.32, 42.55], [-7.82, -1.71, 42.87], [-7.82, -1.72, 39.69], [-2.93, -6.32, 39.64], [-2.92, -6.33, 36.59], [-7.81, -1.71, 36.52], [-7.79, -1.7, 32.75], [-2.91, -6.29, 33.68], [-4.89, -2.64, 42.55], [-1.95, -3.56, 42.87], [-1.95, -3.56, 39.69], [-4.89, -2.64, 39.64], [-4.88, -2.66, 36.61], [-1.94, -3.56, 36.57], [-1.87, -3.67, 32.41], [-4.83, -2.79, 33.68], [-0.98, -0.79, 42.55], [-5.86, 3.82, 42.87], [-5.86, 3.81, 39.69], [-0.98, -0.79, 39.64], [-0.98, -0.79, 36.6], [-5.86, 3.82, 36.52], [-5.89, 3.98, 33.05], [-0.97, -0.78, 33.67], [-6.84, -8.17, 42.55], [-3.91, -9.09, 42.87], [-3.91, -9.09, 39.69], [-6.84, -8.17, 39.64], [-6.84, -8.18, 36.6], [-3.92, -9.08, 36.57], [-4.01, -8.88, 32.45], [-6.92, -8.22, 33.64]], "largest_force_eV_per_A": 0.035}, "notes_on_the_results": {"warnings": ["Alone, the slab of SiGe has states deep in its gap, as a face that isn't fully reconstructed does. Its bare levels, the dipole and the work may therefore be far from a real surface's, and so may the line-up where the crystals hardly bond.", "The Fermi level has reached r²SCAN's own valence band, whose carriers hold it back, so the barriers are less sure. The edges are read just behind the relaxed atoms.", "A negative barrier's size isn't reliable, since the edges were corrected after the charge had settled, and the k-mesh misses the band's extremum. It means that there is little or no barrier, and that the other is about the gap."]}, "run_times": ["structure search with the learned potential PET-MAD and D3 (178 atoms): 349 s on 16 vCPUs (AMD EPYC).", "r²SCAN+rVV10 potentials and edges of a bulk crystal in our DFT code (2 atoms): 3 s on 16 vCPUs (AMD EPYC).", "HSE06 band edges of a bulk crystal in our DFT code (2 atoms): 4 s on 16 vCPUs (AMD EPYC).", "r²SCAN+rVV10 relaxation of a slab in our DFT code, 3 runs (48 to 178 atoms): 91 to 382 s each on 16 vCPUs (AMD EPYC).", "r²SCAN+rVV10 single point of a slab in our DFT code (178 atoms): 241 s on 60 vCPUs (AMD EPYC).", "r²SCAN+rVV10 single point of a slab in our DFT code, 2 runs (48 to 130 atoms): 58 to 281 s each on 16 vCPUs (AMD EPYC, Intel Xeon)."]}